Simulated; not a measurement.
{"material": "Pnma LaRhO₃(001) on Ia-3 La₂O₃(110)", "family": "junctions of semiconductors and insulators", "design": {"substrate": "La2O3 Ia-3", "film": "LaRhO3", "fit": 1}, "method": "One abrupt interface between two stoichiometric slabs in vacuum, at 0 K, with the film strained to the substrate. Indices are on the axes of each space group's standard setting. Each crystal was relaxed beforehand in r²SCAN+rVV10 in VASP. The learned potential PET-MAD ranked its faces and endings, and with D3 chose the arrangement, and but for magnetic metals and some other magnets set the film's thinning and inner displacements and each slab's far face, which DFT holds as they are. r²SCAN+rVV10 in our DFT code (PAW, 480 eV, dipole correction) relaxed up to 6 Å on each side of the interface, and the same atoms of each slab alone, for up to three pairs of endings. The values are those of the pair with the highest work of separation less the cost of its two cuts, which is the potential's less what the bare slabs gain in DFT. Band edges are those of the unstrained bulk crystals in HSE06, plus any spin–orbit shift from r²SCAN in VASP, lined up by the atoms' potentials in each slab's middle, and followed to the interface along any field there.", "check_against_measurements": {"summary": "The valence offsets were compared with published measurements on 103 pairs, whatever face was measured, and the conduction offsets on 40, many of them derived from measured gaps. They were 0.91 and 0.93 eV off (root mean square). Half of the valence offsets were within 0.38 eV, but 19 missed by over 1 eV, and the worst by 3.9 eV. Sorted afterwards, those with a face that is said to be made neutral by a partly filled plane, or with a warning of a field, did no better than predicting no change, and those with a gap of over 6 eV were about 1.2 eV off. The work and the dipole are unchecked. About a fifth of the library was added after this comparison: most of its magnets, ordered alloys and semimetals, every crystal of over 24 atoms, and those with Pr, Nd or a noble gas.", "properties": {"valence offset": {"bar": "missed, with a mean error in a change of 0.92 eV, against a bar of 0.35 and 1.76 for predicting no change", "least_change_taken_as_resolved": "0.95 eV"}, "conduction offset": {"bar": "missed, with a mean error in a change of 0.70 eV, against a bar of 0.35 and 1.42 for predicting no change", "least_change_taken_as_resolved": "0.95 eV"}}}, "warnings": ["Only those faces of La₂O₃ that have small cells were tried, so it may have one of lower energy.", "Nothing tests how far the two crystals would react in time, or whether this interface could be grown. Other faces, endings or oxygen contents can give very different values."], "caution": "Some of these results are doubtful; see the notes after them.", "substrate": {"formula": "La2O3", "space_group": "Ia-3", "lattice_lengths_A": [11.335, 11.335, 11.335], "face": "(110)", "cells_in_the_ending": 1, "outer_planes_before_relaxing": "La₃O₄, LaO₂ at 0.4 Å, LaO₃ at 2.0 Å, La₃O₃ at 2.4 Å", "on_the_relaxed_bare_face": "each element's outermost atom lies at a depth of 0.0 Å for La and 0.0 Å for O", "hse06_gap_eV": 4.91, "r2scan_rvv10_gap_without_spin_orbit_coupling_eV": 3.78, "spin_orbit_coupling_included": true, "bare_ionisation_energy_eV": 5.04, "bare_electron_affinity_eV": 0.13}, "film": {"formula": "LaRhO3", "space_group": "Pnma", "lattice_lengths_A": [5.721, 7.881, 5.514], "face": "(001)", "cells_in_the_ending": 1, "outer_planes_before_relaxing": "O₂, O at 0.5 Å, La₂Rh₂ at 1.1 Å, O at 1.6 Å", "on_the_relaxed_bare_face": "each element's outermost atom lies at a depth of 0.0 Å for O, 0.5 Å for La and 1.1 Å for Rh", "note": "The lattice lengths are the unstrained crystal's, and the bare levels the strained film's.", "hse06_gap_eV": 2.15, "r2scan_rvv10_gap_without_spin_orbit_coupling_eV": 0.87, "spin_orbit_coupling_included": true, "bare_ionisation_energy_eV": 5.27, "bare_electron_affinity_eV": 3.13}, "fit": "2 cells of LaRhO₃(001) on 1 of La₂O₃(110), with [1-10] along [1-1-1], in 90.8 Å² and 260 atoms; the film is strained by +1.7% and −0.9% in the plane and −0.3% along its normal", "values": {"valence_offset_eV": 1.3, "conduction_offset_eV": -1.46, "work_of_separation_J_per_m2": 2.15, "shortest_distance_across_A": 2.07, "interface_dipole_eV": 1.53, "alignment": "straddling (type I), with the lower conduction edge in LaRhO₃ and the higher valence edge in LaRhO₃"}, "standard_errors": {}, "definitions": {"valence_offset_eV": "The film's valence edge less the substrate's.", "conduction_offset_eV": "The film's conduction edge less the substrate's.", "work_of_separation_J_per_m2": "The energy to part the interface into two relaxed slabs, with the film still strained.", "shortest_distance_across_A": "The shortest distance between an atom of the substrate and one of the film.", "interface_dipole_eV": "How far joining raises the film's levels against the substrate's, from where a common vacuum level puts them."}, "search": ["the learned potential PET-MAD, with D3's dispersion, relaxed 64 placings of 2 pairs of endings, and has a work of separation of 2.16 J/m² for this one", "La₂O₃ ends, before relaxing and in one cell of its face, in La₃O₄, LaO₂ at 0.4 Å, LaO₃ at 2.0 Å, La₃O₃ at 2.4 Å", "LaRhO₃ ends, before relaxing and in one cell of its face, in O₂, O at 0.5 Å, La₂Rh₂ at 1.1 Å, O at 1.6 Å"], "other_endings": ["in the same DFT with La₂O₃ ending in LaO₃, La₃O₃ at 0.4 Å, La₃O₄ at 2.2 Å, LaO₂ at 2.5 Å, which ranks 0.46 J/m² behind: valence offset +0.85 eV, conduction offset −1.91 eV, dipole +0.96 eV and work of separation 1.69 J/m², with a bare ionisation energy of 5.17 eV for La₂O₃ and Rh–O nearest across (its joined cell's furthest atom, of O, moved 1.68 Å; less sure, for a rearranged joined cell)"], "bonding": "shortest distance across 2.07 Å (Rh–O, the film's atom first); contacts within 1.17 times their covalent radii and 0.7 Å of both atoms' shortest: Rh–O 4.4 per nm² at 2.07–2.13 Å, O–La 13.2 per nm² at 2.36–3.03 Å, La–O 2.2 per nm² at 2.53–2.61 Å", "structure": {"cell_A": [[9.816, 0.0, 0.0], [-3.272, 9.255, 0.0], [0.0, 0.0, 53.76]], "symbols": "O La O O La La O O La O La O O O La La O O O La O La O O La La O O La O La O O O La La O O O La O La O O La La O O La O La O O O La La O O O La O La O O La La O O La O La O O O La La O O O La O La O O La La O O La O La O O O La La O O O La O O O La Rh Rh La O O O O O O La Rh Rh La O O O O O O La Rh Rh La O O O O O O La Rh Rh La O O O O O O La Rh Rh La O O O O O O La Rh Rh La O O O O O O La Rh Rh La O O O O O O La Rh Rh La O O O O O O La Rh Rh La O O O O O O La Rh Rh La O O O O O O La Rh Rh La O O O O O O La Rh Rh La O O O O O O La Rh Rh La O O O O O O La Rh Rh La O O O O O O La Rh Rh La O O O O O O La Rh Rh La O O O", "substrate_atoms": 100, "positions_from_the_learned_potential_A": [[0.89, 4.56, 6.66], [4.71, 0.27, 6.71], [4.1, 2.51, 6.72], [7.11, 6.4, 6.86], [1.66, 2.4, 6.94], [4.95, 6.99, 6.92], [2.65, 7.5, 6.94], [-0.66, 2.12, 7.19], [-1.37, 4.48, 7.1], [2.57, 0.05, 7.27], [1.82, 5.77, 8.43], [5.63, 8.33, 8.6], [5.63, 0.94, 8.69], [4.32, 5.66, 8.64], [4.75, 3.27, 8.82], [-1.8, 7.83, 8.72], [7.13, 3.61, 8.92], [2.26, 3.37, 8.96], [-0.55, 5.78, 8.92], [8.03, 1.32, 9.03], [-0.79, 9.17, 10.51], [4.72, 7.08, 10.61], [2.24, 6.9, 10.58], [-0.53, 2.46, 10.74], [-1.62, 4.64, 10.82], [4.9, 0.01, 10.82], [7.09, 6.81, 10.87], [4.31, 2.36, 11.03], [1.83, 2.19, 11.03], [7.34, 0.05, 11.11], [-1.45, 7.97, 12.57], [7.1, 3.46, 12.64], [4.31, 5.95, 12.65], [-0.55, 5.64, 12.73], [1.82, 6.05, 12.8], [8.37, 1.42, 12.8], [2.23, 3.67, 12.87], [0.9, 8.36, 12.94], [0.9, 0.9, 12.95], [4.72, 3.6, 13.03], [4.17, 9.25, 14.5], [7.99, 4.76, 14.57], [-2.49, 7.17, 14.59], [4.06, 2.02, 14.71], [4.91, 6.94, 14.8], [1.64, 2.31, 14.8], [-0.78, 2.61, 14.89], [2.49, 6.72, 15.01], [1.82, 9.12, 15.03], [5.65, 4.64, 15.1], [8.37, 1.02, 16.58], [2.38, 3.73, 16.65], [-0.9, 5.52, 16.66], [1.04, 0.95, 16.74], [-1.82, 7.83, 16.8], [4.72, 3.21, 16.8], [0.55, 8.24, 16.87], [5.5, 7.94, 16.95], [5.99, 1.17, 16.96], [1.45, 5.92, 17.03], [5.76, 4.56, 18.51], [1.45, 2.45, 18.58], [8.77, 2.27, 18.6], [2.72, 7.07, 18.72], [4.91, 0.0, 18.81], [-1.64, 4.63, 18.81], [3.82, 2.18, 18.9], [-2.23, 6.98, 19.02], [5.09, 6.81, 19.04], [0.78, 4.7, 19.11], [5.16, 3.3, 20.6], [0.65, 8.07, 20.7], [1.02, 1.37, 20.69], [6.05, 0.97, 20.5], [8.34, 1.44, 20.9], [1.84, 6.0, 20.83], [5.54, 8.27, 21.02], [7.53, 3.79, 20.93], [4.21, 5.52, 20.97], [-1.75, 8.31, 20.94], [0.83, 4.71, 22.59], [4.92, 0.12, 22.5], [3.89, 2.53, 22.35], [-2.24, 6.73, 22.62], [1.65, 2.34, 22.93], [5.04, 6.73, 22.86], [2.66, 7.24, 22.96], [-0.63, 2.15, 23.06], [8.14, 4.35, 23.15], [2.56, 0.09, 23.04], [1.62, 5.72, 24.56], [5.69, 7.91, 25.07], [5.71, 0.74, 25.4], [5.95, 4.87, 23.99], [4.91, 2.89, 24.47], [-1.6, 7.87, 24.51], [6.55, 1.8, 23.01], [2.38, 3.45, 25.07], [-0.79, 5.48, 25.21], [8.0, 0.93, 24.63], [5.79, 0.99, 47.1], [5.53, 8.11, 47.1], [3.04, 0.84, 46.55], [1.41, 5.47, 46.27], [1.43, 2.0, 46.08], [1.4, 8.97, 46.08], [4.43, 2.81, 46.34], [2.83, 7.49, 45.88], [0.02, 7.65, 45.14], [0.66, 0.26, 45.13], [4.96, 0.57, 44.34], [2.22, 2.53, 44.36], [7.79, 0.58, 43.98], [2.72, 0.36, 43.54], [2.96, 4.16, 43.46], [6.22, 1.85, 43.46], [3.12, 7.86, 43.39], [-1.91, 7.69, 42.92], [1.0, 7.62, 42.36], [3.61, 5.78, 42.37], [5.91, 0.69, 41.76], [5.27, 8.09, 41.75], [3.0, 0.76, 41.21], [1.51, 5.58, 40.77], [1.31, 1.84, 40.7], [1.31, 8.78, 40.69], [4.38, 2.72, 40.61], [2.89, 7.54, 40.18], [-0.01, 7.61, 39.63], [0.63, 0.21, 39.63], [4.9, 0.67, 39.01], [2.26, 2.53, 39.0], [7.8, 0.6, 38.46], [2.74, 0.4, 38.03], [2.95, 4.15, 37.95], [6.22, 1.84, 37.95], [3.15, 7.9, 37.86], [-1.91, 7.7, 37.43], [1.0, 7.63, 36.87], [3.63, 5.78, 36.89], [5.91, 0.69, 36.27], [5.27, 8.09, 36.25], [3.0, 0.76, 35.71], [1.51, 5.58, 35.27], [1.31, 1.84, 35.2], [1.31, 8.78, 35.2], [4.38, 2.72, 35.12], [2.89, 7.54, 34.68], [-0.01, 7.61, 34.13], [0.63, 0.21, 34.14], [4.9, 0.67, 33.51], [2.26, 2.53, 33.51], [7.8, 0.6, 32.96], [2.74, 0.4, 32.53], [2.95, 4.15, 32.45], [6.22, 1.84, 32.45], [3.15, 7.9, 32.37], [-1.91, 7.7, 31.94], [1.0, 7.63, 31.38], [3.63, 5.78, 31.39], [5.94, 0.63, 30.81], [5.32, 8.04, 30.73], [3.07, 0.88, 30.2], [1.46, 5.59, 29.78], [1.32, 1.86, 29.7], [1.31, 8.81, 29.74], [4.47, 2.88, 29.59], [2.88, 7.57, 29.19], [-0.01, 7.6, 28.67], [0.61, 0.2, 28.66], [4.91, 0.75, 28.07], [2.29, 2.57, 27.97], [7.75, 0.5, 27.36], [2.74, 0.4, 27.29], [3.04, 4.24, 26.92], [6.29, 1.9, 27.02], [2.98, 7.93, 26.93], [-1.97, 7.57, 26.77], [0.7, 7.74, 25.81], [3.69, 5.85, 25.84], [-0.75, 5.61, 47.1], [2.26, 3.49, 47.1], [6.31, 5.47, 46.55], [7.95, 0.85, 46.27], [4.71, 6.63, 46.08], [7.94, 4.34, 46.08], [-2.11, 7.44, 46.34], [-0.44, 2.86, 45.88], [6.56, 3.02, 45.14], [3.94, 4.89, 45.13], [-1.59, 5.19, 44.34], [5.49, 7.16, 44.36], [1.24, 5.21, 43.98], [6.0, 4.99, 43.54], [6.23, 8.79, 43.46], [-0.32, 6.48, 43.46], [-0.15, 3.23, 43.39], [4.63, 3.06, 42.92], [7.54, 2.99, 42.36], [0.33, 1.15, 42.37], [-0.64, 5.32, 41.76], [2.0, 3.47, 41.75], [6.27, 5.39, 41.21], [8.06, 0.96, 40.77], [4.58, 6.46, 40.7], [7.85, 4.15, 40.69], [-2.16, 7.34, 40.61], [-0.38, 2.91, 40.18], [6.53, 2.99, 39.63], [3.9, 4.84, 39.63], [-1.65, 5.3, 39.01], [5.53, 7.15, 39.0], [1.25, 5.23, 38.46], [6.01, 5.03, 38.03], [6.22, 8.78, 37.95], [-0.33, 6.47, 37.95], [-0.13, 3.27, 37.86], [4.63, 3.07, 37.43], [7.54, 3.0, 36.87], [0.36, 1.15, 36.89], [-0.64, 5.32, 36.27], [2.0, 3.47, 36.25], [6.27, 5.39, 35.71], [8.06, 0.96, 35.27], [4.58, 6.46, 35.2], [7.85, 4.15, 35.2], [-2.16, 7.34, 35.12], [-0.38, 2.91, 34.68], [6.53, 2.99, 34.13], [3.9, 4.84, 34.14], [-1.65, 5.3, 33.51], [5.53, 7.15, 33.51], [1.25, 5.23, 32.96], [6.01, 5.03, 32.53], [6.22, 8.78, 32.45], [-0.33, 6.47, 32.45], [-0.13, 3.27, 32.37], [4.63, 3.07, 31.94], [7.54, 3.0, 31.38], [0.36, 1.15, 31.39], [-0.71, 5.37, 30.74], [1.92, 3.48, 30.78], [6.17, 5.24, 30.17], [8.08, 0.92, 29.8], [4.54, 6.43, 29.67], [7.84, 4.11, 29.67], [-2.24, 7.23, 29.61], [-0.36, 2.92, 29.14], [6.71, 2.73, 28.79], [3.6, 4.91, 28.74], [-1.66, 5.17, 27.94], [5.45, 7.14, 27.96], [1.22, 5.12, 27.32], [6.22, 5.49, 26.47], [6.24, 8.79, 26.93], [-0.31, 6.43, 26.98], [-0.09, 3.18, 26.87], [4.96, 3.48, 26.81], [7.52, 2.98, 25.77], [0.6, 0.96, 25.8]], "relaxed_positions_A": [[0.89, 4.56, 6.66], [4.71, 0.27, 6.71], [4.1, 2.51, 6.72], [7.11, 6.4, 6.86], [1.66, 2.4, 6.94], [4.95, 6.99, 6.92], [2.65, 7.5, 6.94], [-0.66, 2.12, 7.19], [-1.37, 4.48, 7.1], [2.57, 0.05, 7.27], [1.82, 5.77, 8.43], [5.63, 8.33, 8.6], [5.63, 0.94, 8.69], [4.32, 5.66, 8.64], [4.75, 3.27, 8.82], [-1.8, 7.83, 8.72], [7.13, 3.61, 8.92], [2.26, 3.37, 8.96], [-0.55, 5.78, 8.92], [8.03, 1.32, 9.03], [-0.79, 9.17, 10.51], [4.72, 7.08, 10.61], [2.24, 6.9, 10.58], [-0.53, 2.46, 10.74], [-1.62, 4.64, 10.82], [4.9, 0.01, 10.82], [7.09, 6.81, 10.87], [4.31, 2.36, 11.03], [1.83, 2.19, 11.03], [7.34, 0.05, 11.11], [-1.45, 7.97, 12.57], [7.1, 3.46, 12.64], [4.31, 5.95, 12.65], [-0.55, 5.64, 12.73], [1.82, 6.05, 12.8], [8.37, 1.42, 12.8], [2.23, 3.67, 12.87], [0.9, 8.36, 12.94], [0.9, 0.9, 12.95], [4.72, 3.6, 13.03], [4.17, 9.25, 14.5], [7.99, 4.76, 14.57], [-2.49, 7.17, 14.59], [4.06, 2.02, 14.71], [4.91, 6.94, 14.8], [1.64, 2.31, 14.8], [-0.78, 2.61, 14.89], [2.49, 6.72, 15.01], [1.82, 9.12, 15.03], [5.65, 4.64, 15.1], [8.37, 1.02, 16.58], [2.38, 3.73, 16.65], [-0.9, 5.52, 16.66], [1.04, 0.95, 16.74], [-1.82, 7.83, 16.8], [4.72, 3.21, 16.8], [0.55, 8.24, 16.87], [5.5, 7.94, 16.95], [5.99, 1.17, 16.96], [1.45, 5.92, 17.03], [5.76, 4.56, 18.51], [1.45, 2.45, 18.58], [8.77, 2.27, 18.6], [2.72, 7.07, 18.72], [4.91, 0.0, 18.81], [-1.64, 4.63, 18.81], [3.82, 2.18, 18.9], [-2.23, 6.98, 19.02], [5.09, 6.81, 19.04], [0.78, 4.7, 19.11], [5.15, 3.3, 20.59], [0.65, 8.07, 20.73], [1.02, 1.35, 20.71], [6.04, 0.96, 20.54], [8.34, 1.43, 20.88], [1.84, 6.0, 20.82], [5.54, 8.26, 21.04], [7.52, 3.79, 20.94], [4.2, 5.52, 21.0], [-1.76, 8.29, 20.95], [0.83, 4.71, 22.62], [4.9, 0.12, 22.52], [3.88, 2.52, 22.38], [-2.25, 6.73, 22.65], [1.64, 2.33, 22.92], [5.03, 6.73, 22.86], [2.66, 7.25, 23.01], [-0.63, 2.13, 23.07], [8.12, 4.33, 23.15], [2.54, 0.08, 23.09], [1.61, 5.72, 24.57], [5.66, 7.91, 25.12], [5.69, 0.72, 25.43], [5.93, 4.88, 24.05], [4.89, 2.89, 24.5], [-1.62, 7.87, 24.54], [6.54, 1.88, 23.06], [2.35, 3.44, 25.11], [-0.81, 5.47, 25.25], [7.99, 0.94, 24.64], [5.8, 1.0, 47.12], [5.54, 8.12, 47.12], [3.05, 0.85, 46.57], [1.41, 5.49, 46.29], [1.44, 2.01, 46.1], [1.4, 8.98, 46.1], [4.44, 2.82, 46.36], [2.84, 7.5, 45.9], [0.03, 7.66, 45.16], [0.67, 0.27, 45.15], [4.97, 0.58, 44.36], [2.23, 2.54, 44.37], [7.8, 0.59, 44.0], [2.73, 0.37, 43.56], [2.97, 4.17, 43.48], [6.23, 1.86, 43.48], [3.13, 7.87, 43.41], [-1.9, 7.7, 42.94], [1.01, 7.63, 42.38], [3.62, 5.79, 42.38], [5.92, 0.7, 41.78], [5.28, 8.1, 41.77], [3.01, 0.77, 41.23], [1.52, 5.6, 40.79], [1.32, 1.85, 40.71], [1.32, 8.79, 40.71], [4.39, 2.73, 40.63], [2.9, 7.55, 40.2], [-0.0, 7.62, 39.65], [0.64, 0.22, 39.65], [4.9, 0.68, 39.03], [2.27, 2.54, 39.02], [7.81, 0.61, 38.48], [2.75, 0.42, 38.05], [2.95, 4.16, 37.96], [6.23, 1.85, 37.96], [3.16, 7.91, 37.88], [-1.9, 7.71, 37.45], [1.01, 7.64, 36.89], [3.64, 5.79, 36.91], [5.92, 0.7, 36.29], [5.28, 8.1, 36.27], [3.01, 0.77, 35.73], [1.52, 5.6, 35.29], [1.32, 1.85, 35.22], [1.32, 8.79, 35.21], [4.39, 2.73, 35.13], [2.9, 7.55, 34.7], [-0.0, 7.62, 34.15], [0.64, 0.22, 34.15], [4.9, 0.68, 33.53], [2.27, 2.54, 33.53], [7.81, 0.61, 32.98], [2.75, 0.42, 32.55], [2.95, 4.16, 32.47], [6.23, 1.85, 32.47], [3.16, 7.91, 32.38], [-1.9, 7.71, 31.95], [1.01, 7.64, 31.39], [3.64, 5.79, 31.41], [5.94, 0.65, 30.83], [5.31, 8.05, 30.77], [3.09, 0.9, 30.22], [1.46, 5.6, 29.79], [1.33, 1.87, 29.73], [1.32, 8.83, 29.76], [4.49, 2.89, 29.6], [2.88, 7.59, 29.23], [0.02, 7.61, 28.7], [0.61, 0.23, 28.7], [4.94, 0.75, 28.1], [2.3, 2.59, 28.01], [7.76, 0.51, 27.37], [2.76, 0.43, 27.29], [3.04, 4.26, 26.94], [6.3, 1.9, 27.04], [2.99, 7.92, 26.94], [-1.95, 7.62, 26.87], [0.7, 7.76, 25.83], [3.69, 5.85, 25.87], [-0.75, 5.62, 47.12], [2.27, 3.5, 47.12], [6.32, 5.48, 46.57], [7.96, 0.86, 46.29], [4.71, 6.64, 46.1], [7.95, 4.35, 46.1], [-2.1, 7.45, 46.36], [-0.43, 2.87, 45.9], [6.57, 3.03, 45.16], [3.95, 4.9, 45.15], [-1.58, 5.2, 44.36], [5.5, 7.17, 44.37], [1.25, 5.22, 44.0], [6.0, 5.0, 43.56], [6.24, 8.8, 43.48], [-0.31, 6.49, 43.48], [-0.14, 3.24, 43.41], [4.64, 3.07, 42.94], [7.55, 3.0, 42.38], [0.34, 1.16, 42.38], [-0.63, 5.33, 41.78], [2.0, 3.48, 41.77], [6.28, 5.4, 41.23], [8.06, 0.97, 40.79], [4.59, 6.48, 40.71], [7.86, 4.17, 40.71], [-2.15, 7.35, 40.63], [-0.37, 2.93, 40.2], [6.54, 3.0, 39.65], [3.91, 4.85, 39.65], [-1.64, 5.31, 39.03], [5.54, 7.17, 39.02], [1.26, 5.24, 38.48], [6.02, 5.04, 38.05], [6.23, 8.79, 37.96], [-0.32, 6.48, 37.96], [-0.12, 3.28, 37.88], [4.64, 3.08, 37.45], [7.55, 3.01, 36.89], [0.37, 1.16, 36.91], [-0.63, 5.33, 36.29], [2.0, 3.48, 36.27], [6.28, 5.4, 35.73], [8.06, 0.97, 35.29], [4.59, 6.48, 35.22], [7.86, 4.17, 35.21], [-2.15, 7.35, 35.13], [-0.37, 2.93, 34.7], [6.54, 3.0, 34.15], [3.91, 4.85, 34.15], [-1.64, 5.31, 33.53], [5.54, 7.17, 33.53], [1.26, 5.24, 32.98], [6.02, 5.04, 32.55], [6.23, 8.79, 32.47], [-0.32, 6.48, 32.47], [-0.12, 3.28, 32.38], [4.64, 3.08, 31.95], [7.55, 3.01, 31.39], [0.37, 1.16, 31.41], [-0.7, 5.37, 30.77], [1.93, 3.49, 30.81], [6.18, 5.26, 30.19], [8.09, 0.92, 29.81], [4.55, 6.45, 29.7], [7.85, 4.12, 29.7], [-2.22, 7.24, 29.61], [-0.35, 2.93, 29.18], [6.73, 2.76, 28.8], [3.62, 4.94, 28.75], [-1.65, 5.18, 27.99], [5.46, 7.15, 28.0], [1.24, 5.16, 27.33], [6.22, 5.48, 26.5], [6.24, 8.8, 26.97], [-0.3, 6.44, 27.01], [-0.08, 3.2, 26.88], [4.95, 3.47, 26.85], [7.55, 2.99, 25.81], [0.6, 0.97, 25.83]], "largest_force_eV_per_A": 0.053}, "notes_on_the_results": {"warnings": ["The joined cell has rearranged, moving an atom of O in La₂O₃ by 2.6 Å, and another search could end elsewhere."]}, "run_times": ["structure search with the learned potential PET-MAD and D3 (260 atoms): 820 s on 16 vCPUs (AMD EPYC).", "r²SCAN+rVV10 potentials and edges of a bulk crystal in our DFT code, 2 runs (20 to 40 atoms): 6 to 14 s each on 16 vCPUs (AMD EPYC).", "HSE06 band edges of a bulk crystal in our DFT code, 2 runs (20 to 40 atoms): 7 to 18 s each on 60 vCPUs (AMD EPYC).", "r²SCAN+rVV10 relaxation of a slab in our DFT code, 5 runs (100 to 260 atoms): 119 to 2,143 s each on 16 vCPUs (Intel Xeon).", "r²SCAN+rVV10 single point of a slab in our DFT code, 5 runs (100 to 260 atoms): 63 to 510 s each on 16 vCPUs (Intel Xeon)."]}